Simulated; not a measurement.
{"formula": "YNi5Sb3", "space_group": "Cmcm", "property": "plasma frequency and Fermi velocity", "method": {"name": "r²SCAN", "program": "The DFT code and BoltzTraP2 26.3.1", "known_error": "In our tests on 28 metals, its plasma frequencies missed the measured ones by 13% in the median and were mostly too high, most of all in the magnets Fe and FeSn, at 1.7 and 2.6 times the measured."}, "notes": ["BoltzTraP2 interpolated the bands from 5876 irreducible k-points. The sums over the Fermi surface are at 300 K, without spin–orbit coupling. The plasma frequency is Drude's, unscreened. All electrons are taken to have one mean free path λ, which isn't calculated. Correlations that make electrons heavier are left out."], "caution": "The crystal's structure or ground state is in some doubt; see the notes after the results.", "structure": {"cell": {"a": 4.231, "b": 13.941, "c": 10.183}, "sites": [["Y", "4c", 0, 0.2621, 0.25], ["Ni", "4a", 0, 0, 0], ["Ni", "8f", 0, 0.1796, 0.5381], ["Ni", "8f", 0, 0.4606, 0.1217], ["Sb", "4c", 0, 0.9269, 0.25], ["Sb", "8f", 0, 0.3605, 0.5819]], "relaxed_in": "r²SCAN", "starting_structure": "a guess, made by putting other elements into a known structure and scaling its cell"}, "values": {"plasma_frequency_eV": 3.29, "rms_fermi_velocity_1e5_m_per_s": 3.49, "resistivity_times_mean_free_path_1e-16_ohm_m2": 17.3, "lowest_plasma_frequency_eV": 2.22, "highest_plasma_frequency_eV": 4.15, "resistivity_times_mean_free_path_along_best_axis_1e-16_ohm_m2": 10.7, "resistivity_times_mean_free_path_along_worst_axis_1e-16_ohm_m2": 30.0}, "ground_state": {"method": "r²SCAN", "program": "dft", "energy_above_hull_meV_per_atom": 79, "magnetic_order": "none"}, "notes_on_the_results": {"notes": ["The plasma frequency is 4.15 eV along a, 3.21 along c and 2.22 along b, with a root mean square of 3.29. On their own k-mesh, these sums have 0.57 states per eV and atom at the Fermi level.", "The resistivity times λ is 10.7 × 10⁻¹⁶ Ω m² along a, 21.5 along c and 30.0 along b, with a harmonic mean of 17.3.", "The remaining notes are on the crystal's structure and ground state.", "The crystal's relaxation moved far from the starting structure."]}, "run_times": {"this_property": ["r²SCAN single point with band energies, 23 runs (18 atoms, 162 k-points): from 26 s (bands at 66 k-points) to 2.1 min (bands at 320 k-points) on 16 vCPUs, summing to 30 min.", "BoltzTraP2, band interpolation and Boltzmann transport, 5 runs (18 atoms, 10 bands): from 4 s (66 irreducible k-points) to 39 s (2,208 irreducible k-points) on 4 vCPUs, summing to 61 s.", "BoltzTraP2, band interpolation and Boltzmann transport (18 atoms, 10 bands, 5,876 irreducible k-points): 2.2 min on 32 vCPUs (AMD EPYC).", "Together these used 9.3 vCPU-hours."]}}